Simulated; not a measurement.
{"material": "amorphous Al₅₇Si₂₆Y₁₇ oxide", "family": "silicate, aluminate and oxynitride glasses", "design": {"Al": 57, "Mg": 0, "Sr": 0, "La": 0, "Y": 17, "Sc": 0, "Ta": 0, "Ti": 0, "nitrogen": 0}, "nominal_atomic_percent": {"Al": 21.67, "Si": 9.89, "Y": 6.46, "O": 61.98}, "method": "One small cell of this glass, which a learned potential quenched from the melt. r²SCAN in the DFT code relaxed the atoms without spin, in a cell whose volume the potential had set, and HSE06 was run on the result. A gap lies between a cell's highest filled and lowest empty levels at Γ, so tail and defect states count. The formation energy is from the elements' crystals and O₂ and N₂ molecules, with no correction. The quench is many orders of magnitude faster than any real melt's, and the glass has no hydrogen or pores, so a deposited film may be denser or lighter. This composition may crystallise or unmix when it is really melted.", "check_against_measurements": "None of these values has been checked against measurements.", "atoms_in_the_cell": {"Al": 17, "O": 49, "Si": 8, "Y": 5}, "shows_crystalline_order": false, "formation_energy_ev_per_atom": -3.17, "r2scan_gap_ev": 4.291, "hse06_gap_ev": 5.341, "relaxation": {"converged": true, "steps": 7, "energy_change_ev": -0.086, "largest_force_left_ev_per_angstrom": 0.051}, "structure_from_the_learned_potential": {"cubic_cell_side_angstrom": 10.028, "positions_angstrom": {"Al": [[8.773, 7.073, 6.874], [3.718, 8.734, 4.529], [1.396, 1.515, 1.129], [3.661, 3.339, 2.985], [8.521, 6.303, 2.398], [1.379, 2.211, 7.98], [8.99, 2.143, 9.972], [7.804, 5.213, 9.404], [7.149, 1.928, 7.373], [5.895, 9.046, 7.606], [3.932, 9.566, 1.629], [6.461, 1.455, 1.396], [6.311, 7.296, 4.771], [1.244, 4.998, 6.624], [8.734, 1.513, 2.737], [2.588, 7.636, 9.956], [0.733, 4.017, 2.087]], "O": [[3.012, 5.119, 6.322], [2.994, 9.727, 5.76], [8.15, 0.003, 3.781], [5.821, 2.397, 0.087], [2.629, 6.254, 8.923], [9.9, 2.041, 4.037], [5.194, 5.808, 4.991], [6.943, 6.894, 3.031], [2.98, 0.611, 0.53], [8.493, 3.659, 9.37], [9.821, 2.598, 1.569], [9.341, 8.01, 2.706], [8.214, 7.663, 5.189], [0.436, 6.54, 6.709], [4.644, 9.553, 8.687], [5.631, 9.957, 1.685], [0.716, 1.696, 6.436], [8.113, 1.011, 1.05], [9.321, 9.008, 0.159], [9.239, 8.673, 7.586], [4.072, 7.964, 0.845], [7.8, 5.974, 7.801], [6.344, 0.467, 6.719], [1.473, 4.009, 8.133], [8.3, 1.022, 8.547], [4.662, 3.991, 1.733], [9.679, 5.128, 2.809], [7.018, 2.162, 2.946], [5.993, 5.143, 9.688], [4.138, 2.02, 4.037], [2.188, 8.952, 8.762], [7.036, 8.746, 9.011], [1.618, 4.595, 0.704], [0.111, 4.069, 5.733], [6.137, 3.33, 7.374], [2.922, 7.221, 4.849], [3.006, 4.777, 3.717], [8.115, 2.217, 5.921], [5.443, 8.799, 4.34], [2.099, 2.626, 2.386], [1.368, 7.753, 1.128], [5.928, 7.566, 6.662], [3.81, 3.97, 9.246], [0.612, 0.187, 2.068], [2.913, 1.464, 8.026], [3.074, 9.522, 3.108], [0.682, 1.682, 9.506], [8.099, 6.377, 0.685], [0.405, 9.173, 4.866]], "Si": [[0.197, 8.754, 1.457], [2.372, 4.727, 9.352], [8.51, 9.42, 8.844], [9.627, 2.571, 5.559], [3.546, 5.715, 4.886], [5.119, 3.832, 0.212], [9.036, 8.773, 4.215], [3.238, 0.207, 8.917]], "Y": [[1.479, 8.469, 6.666], [6.276, 7.774, 0.989], [6.088, 0.99, 4.558], [5.483, 5.26, 7.319], [1.934, 1.008, 4.314]]}}, "structure_relaxed_by_dft": {"cubic_cell_side_angstrom": 10.028, "positions_angstrom": {"Al": [[8.761, 7.057, 6.875], [3.701, 8.731, 4.513], [1.384, 1.534, 1.126], [3.673, 3.365, 2.986], [8.501, 6.275, 2.405], [1.399, 2.214, 7.985], [8.987, 2.138, 9.968], [7.791, 5.195, 9.389], [7.17, 1.933, 7.383], [5.911, 9.057, 7.607], [3.924, 9.577, 1.625], [6.47, 1.457, 1.407], [6.297, 7.317, 4.789], [1.254, 4.998, 6.62], [8.747, 1.508, 2.734], [2.606, 7.634, 9.963], [0.719, 4.019, 2.113]], "O": [[3.023, 5.115, 6.317], [2.987, 9.734, 5.744], [8.135, 10.023, 3.77], [5.817, 2.39, 0.104], [2.653, 6.242, 8.945], [9.911, 2.031, 4.044], [5.18, 5.821, 4.986], [6.935, 6.893, 3.044], [2.98, 0.617, 0.524], [8.48, 3.638, 9.333], [9.804, 2.608, 1.566], [9.333, 7.999, 2.682], [8.217, 7.651, 5.179], [0.435, 6.535, 6.733], [4.667, 9.576, 8.694], [5.618, 9.975, 1.715], [0.73, 1.708, 6.446], [8.112, 1.003, 1.043], [9.361, 8.974, 0.122], [9.227, 8.665, 7.564], [4.089, 7.97, 0.854], [7.79, 5.94, 7.778], [6.367, 0.472, 6.725], [1.46, 4.016, 8.136], [8.336, 1.009, 8.54], [4.692, 4.014, 1.755], [9.662, 5.12, 2.837], [7.031, 2.162, 2.95], [5.975, 5.098, 9.64], [4.125, 2.044, 4.05], [2.221, 8.942, 8.749], [7.049, 8.738, 9.02], [1.556, 4.615, 0.704], [0.151, 4.074, 5.689], [6.115, 3.306, 7.33], [2.914, 7.227, 4.88], [2.973, 4.785, 3.724], [8.134, 2.25, 5.939], [5.422, 8.803, 4.342], [2.103, 2.641, 2.381], [1.396, 7.766, 1.144], [5.947, 7.582, 6.658], [3.762, 3.919, 9.3], [0.596, 0.196, 2.056], [2.931, 1.466, 8.02], [3.064, 9.541, 3.103], [0.69, 1.69, 9.505], [8.054, 6.349, 0.695], [0.404, 9.164, 4.843]], "Si": [[0.21, 8.752, 1.46], [2.347, 4.718, 9.375], [8.521, 9.407, 8.835], [9.643, 2.574, 5.554], [3.539, 5.725, 4.884], [5.103, 3.824, 0.224], [9.026, 8.759, 4.203], [3.252, 0.21, 8.914]], "Y": [[1.46, 8.486, 6.646], [6.312, 7.82, 1.04], [6.077, 1.006, 4.559], [5.456, 5.221, 7.305], [1.97, 1.036, 4.31]]}}, "run_times": ["a learned potential's quench at 7 K/ps in LAMMPS, 4 melts to a run, 4 runs (397 to 400 atoms): 4,250 to 4,301 s each on 4 vCPUs (AMD EPYC).", "a learned potential's quench of 6 small cells in LAMMPS (79 atoms): 260 s on 4 vCPUs (AMD EPYC).", "r²SCAN relaxation, 6 runs (79 to 81 atoms): 23 to 72 s each on 16 vCPUs (AMD EPYC, Intel Xeon).", "r²SCAN single point, 6 runs (79 to 81 atoms): 7 to 19 s each on 16 vCPUs (AMD EPYC, Intel Xeon).", "HSE06 single point, 6 runs (79 to 81 atoms): 12 to 44 s each on 16 vCPUs (AMD EPYC, Intel Xeon)."]}